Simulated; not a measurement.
{"material": "amorphous Si₅₂La₄₈ oxide", "family": "silicate, aluminate and oxynitride glasses", "design": {"Al": 0, "Mg": 0, "Sr": 0, "La": 48, "Y": 0, "Sc": 0, "Ta": 0, "Ti": 0, "nitrogen": 0}, "nominal_atomic_percent": {"Si": 18.84, "La": 17.39, "O": 63.77}, "method": "One small cell of this glass, which a learned potential quenched from the melt. r²SCAN in the DFT code relaxed the atoms without spin, in a cell whose volume the potential had set, and HSE06 was run on the result. A gap lies between a cell's highest filled and lowest empty levels at Γ, so tail and defect states count. The formation energy is from the elements' crystals and O₂ and N₂ molecules, with no correction. The quench is many orders of magnitude faster than any real melt's, and the glass has no hydrogen or pores, so a deposited film may be denser or lighter. This composition may crystallise or unmix when it is really melted.", "check_against_measurements": "None of these values has been checked against measurements.", "atoms_in_the_cell": {"La": 14, "O": 51, "Si": 15}, "shows_crystalline_order": false, "formation_energy_ev_per_atom": -3.351, "r2scan_gap_ev": 4.557, "hse06_gap_ev": 5.801, "relaxation": {"converged": true, "steps": 7, "energy_change_ev": -0.132, "largest_force_left_ev_per_angstrom": 0.048}, "structure_from_the_learned_potential": {"cubic_cell_side_angstrom": 10.568, "positions_angstrom": {"La": [[3.343, 4.057, 0.575], [6.54, 8.008, 8.555], [0.172, 1.392, 2.171], [10.089, 0.199, 9.29], [0.314, 6.945, 9.452], [9.156, 1.748, 5.562], [0.956, 7.142, 3.549], [4.743, 1.85, 4.25], [3.292, 10.084, 0.585], [6.866, 1.717, 0.6], [3.601, 5.047, 7.106], [7.78, 5.531, 5.9], [2.605, 9.514, 7.067], [6.292, 6.225, 1.756]], "O": [[8.38, 1.386, 7.699], [3.59, 3.152, 8.606], [2.287, 8.325, 9.539], [8.736, 7.249, 7.715], [10.22, 8.938, 2.62], [7.456, 5.064, 3.502], [1.164, 0.408, 0.302], [5.936, 10.512, 1.709], [4.794, 8.03, 10.385], [7.143, 6.355, 10.081], [0.03, 3.467, 8.598], [6.957, 10.054, 4.19], [1.387, 5.902, 0.782], [6.724, 7.85, 5.904], [5.863, 1.752, 8.526], [4.143, 7.68, 7.836], [3.141, 1.167, 5.89], [2.7, 8.408, 2.287], [9.521, 8.552, 0.004], [3.261, 3.248, 3.103], [10.281, 5.37, 2.733], [5.211, 8.4, 3.159], [7.623, 8.461, 2.073], [0.803, 0.86, 7.109], [6.274, 2.856, 2.578], [3.027, 8.605, 4.914], [4.338, 1.778, 0.121], [1.014, 3.381, 1.287], [6.408, 10.41, 6.699], [3.622, 0.313, 8.712], [8.022, 4.1, 8.889], [2.481, 5.573, 4.519], [1.1, 5.605, 7.544], [8.836, 0.14, 1.281], [9.171, 2.235, 10.413], [4.283, 5.475, 2.48], [5.875, 4.204, 10.527], [9.705, 4.846, 0.128], [8.845, 2.608, 3.134], [7.281, 10.207, 9.229], [3.413, 5.826, 9.497], [9.664, 4.095, 6.244], [4.649, 4.302, 5.035], [9.861, 7.187, 5.366], [1.63, 3.313, 6.465], [7.187, 2.975, 5.075], [6.056, 5.389, 7.886], [0.749, 1.594, 4.618], [3.699, 0.029, 3.186], [0.299, 8.693, 7.535], [8.767, 9.49, 6.101]], "Si": [[9.374, 3.62, 9.65], [9.109, 9.12, 1.484], [6.687, 4.962, 9.338], [3.629, 4.701, 3.792], [3.644, 7.416, 9.402], [7.484, 3.423, 3.513], [0.424, 4.197, 7.163], [6.984, 0.677, 8.024], [4.265, 1.765, 9.031], [3.628, 8.995, 3.475], [7.178, 9.354, 5.665], [9.627, 8.125, 6.641], [0.296, 4.836, 1.357], [1.635, 1.724, 5.995], [6.438, 9.418, 2.74]]}}, "structure_relaxed_by_dft": {"cubic_cell_side_angstrom": 10.568, "positions_angstrom": {"La": [[3.324, 4.055, 0.558], [6.538, 8.001, 8.584], [0.175, 1.462, 2.194], [10.102, 0.249, 9.311], [0.317, 6.952, 9.456], [9.126, 1.708, 5.561], [0.918, 7.123, 3.512], [4.705, 1.839, 4.208], [3.28, 10.043, 0.599], [6.893, 1.722, 0.621], [3.596, 5.043, 7.091], [7.841, 5.535, 5.902], [2.622, 9.503, 7.055], [6.285, 6.218, 1.747]], "O": [[8.371, 1.369, 7.721], [3.583, 3.138, 8.62], [2.29, 8.333, 9.538], [8.756, 7.241, 7.735], [10.213, 9.02, 2.64], [7.453, 5.06, 3.514], [1.172, 0.439, 0.318], [5.96, 10.563, 1.783], [4.786, 7.979, 10.382], [7.187, 6.358, 10.087], [0.049, 3.466, 8.59], [6.997, 10.023, 4.202], [1.371, 5.979, 0.855], [6.702, 7.836, 5.922], [5.853, 1.77, 8.498], [4.138, 7.654, 7.838], [3.109, 1.136, 5.881], [2.705, 8.341, 2.306], [9.553, 8.568, 0.022], [3.231, 3.223, 3.098], [10.212, 5.372, 2.715], [5.227, 8.395, 3.14], [7.627, 8.488, 2.038], [0.761, 0.871, 7.103], [6.27, 2.873, 2.578], [3.068, 8.616, 4.936], [4.36, 1.759, 0.126], [1.017, 3.437, 1.26], [6.4, 10.393, 6.701], [3.656, 0.289, 8.713], [8.048, 4.105, 8.884], [2.478, 5.581, 4.465], [1.108, 5.6, 7.508], [8.831, 0.179, 1.226], [9.206, 2.279, 10.445], [4.3, 5.414, 2.454], [5.909, 4.224, 10.528], [9.732, 4.896, 0.092], [8.823, 2.589, 3.144], [7.221, 10.22, 9.246], [3.355, 5.818, 9.488], [9.685, 4.06, 6.235], [4.611, 4.257, 5.027], [9.812, 7.165, 5.369], [1.658, 3.307, 6.465], [7.189, 2.984, 5.089], [6.077, 5.41, 7.903], [0.727, 1.609, 4.618], [3.668, 10.563, 3.146], [0.325, 8.674, 7.503], [8.763, 9.483, 6.129]], "Si": [[9.406, 3.648, 9.647], [9.126, 9.167, 1.484], [6.725, 4.971, 9.339], [3.613, 4.68, 3.78], [3.63, 7.399, 9.392], [7.472, 3.421, 3.525], [0.444, 4.184, 7.15], [6.962, 0.677, 8.026], [4.268, 1.751, 9.042], [3.621, 8.969, 3.47], [7.181, 9.327, 5.68], [9.63, 8.112, 6.649], [0.285, 4.883, 1.357], [1.613, 1.714, 5.991], [6.454, 9.417, 2.749]]}}, "run_times": ["a learned potential's quench at 7 K/ps in LAMMPS, 4 melts to a run, 4 runs (400 to 403 atoms): 2,447 to 3,189 s each on 4 vCPUs (AMD EPYC).", "a learned potential's quench of 6 small cells in LAMMPS (80 atoms): 154 s on 4 vCPUs (AMD EPYC).", "r²SCAN relaxation, 6 runs (80 atoms): 34 to 130 s each on 16 vCPUs (Intel Xeon).", "r²SCAN single point, 6 runs (80 atoms): 6 to 15 s each on 16 vCPUs (AMD EPYC, Intel Xeon).", "HSE06 single point, 6 runs (80 atoms): 22 to 50 s each on 16 vCPUs (Intel Xeon)."]}